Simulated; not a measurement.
{"formula": "La4N2Se3", "space_group": "Pnma", "property": "band gap", "method": {"name": "HSE06, without phonons or spin–orbit coupling, but for the values that name the coupling", "program": "dft", "known_error": "In our tests on 150 semiconductors to which it gave 1 to 4 eV, HSE06 missed the measured gap by 0.3 eV on average, and was up to about 1 eV too narrow in ionic ones."}, "notes": ["HSE06's band edges were sought on its k-mesh, at points where the ground state's bands lie at or near their edges, and where its own levels pointed to a narrower gap. So a place that symmetry doesn't fix is usually taken from those bands, and is only rough.", "Coordinates of k are in the reciprocal axes of the conventional cell."], "values": {"band_gap_eV": 2.33, "gap_type": "indirect", "valence_top_at": "Γ", "conduction_bottom_at": "near k = (0.33, 0, 0)", "least_direct_gap_eV": 2.44, "least_direct_gap_at": "Γ", "band_gap_with_spin_orbit_eV": 2.32}, "structure": {"cell": {"a": 7.109, "b": 11.516, "c": 11.022}, "sites": [["La", "4c", 0.102, 0.25, 0.1664], ["La", "4c", 0.2103, 0.25, 0.5322], ["La", "8d", 0.159, 0.0521, 0.8846], ["N", "8d", 0.0555, 0.6214, 0.964], ["Se", "4c", 0.4222, 0.25, 0.7648], ["Se", "8d", 0.0627, 0.5806, 0.6356]], "relaxed_in": "r²SCAN+rVV10", "starting_structure": "a guess, made by putting other elements into another crystal's structure, and relaxing or resizing it with learned potentials"}, "ground_state": {"method": "r²SCAN+rVV10", "program": "dft", "energy_above_hull_meV_per_atom": 0, "band_gap_eV": 1.85, "magnetic_order": "none"}, "notes_on_the_results": {"notes": ["At their nearest, the two edges' k-points lie 0.29 Å⁻¹ apart.", "The gap with spin–orbit coupling is HSE06's, less the 0.01 eV that the coupling takes from the gap in r²SCAN on this structure."]}, "run_times": {"this_property": ["HSE06 single point with band energies (36 atoms, 12 k-points, bands at 7 k-points): 78 s on 32 vCPUs (Intel Xeon).", "r²SCAN single point (36 atoms, 12 k-points): 83 s on 4 vCPUs (Intel Xeon).", "r²SCAN single point (36 atoms, 54 k-points): 43 s on 16 vCPUs (Intel Xeon).", "r²SCAN single point with band energies, 6 runs (36 atoms, 12 k-points): from 19 s (bands at 10 k-points) to 58 s (bands at 46 k-points) on 16 vCPUs (Intel Xeon), summing to 3.3 min.", "r²SCAN+SOC single point with band energies (36 atoms, 12 k-points, with a search for the band edges over many further k-points): 2.9 min on 16 vCPUs (Intel Xeon).", "Together these used 2.6 vCPU-hours.", "Of these, the runs added for a study of the band edges with spin–orbit coupling (methods run: r²SCAN, r²SCAN+SOC) used 1.9 vCPU-hours.", "A calculation may also rest on runs that weren't added for it."]}}